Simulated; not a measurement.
{"material": "P-4m2 HgCdTe₂(100) [zincblende (110)] on Pm-3m RbAu(110)", "family": "junctions of semiconductors and insulators", "design": {"substrate": "RbAu", "film": "HgCdTe2", "fit": 1}, "method": "One abrupt interface between two stoichiometric slabs in vacuum, at 0 K, with the film strained to the substrate. Indices are on the axes of each space group's standard setting. Each crystal was relaxed beforehand in r²SCAN+rVV10 in VASP. The learned potential PET-MAD ranked its faces and endings, and with D3 chose the arrangement, and but for magnetic metals and some other magnets set the film's thinning and inner displacements and each slab's far face, which DFT holds as they are. r²SCAN+rVV10 in our DFT code (PAW, 480 eV, dipole correction) relaxed up to 6 Å on each side of the interface, and the same atoms of each slab alone, for up to three pairs of endings. The values are those of the pair with the highest work of separation less the cost of its two cuts, which is the potential's less what the bare slabs gain in DFT. Band edges are those of the unstrained bulk crystals in HSE06, plus any spin–orbit shift from r²SCAN in VASP, lined up by the atoms' potentials in each slab's middle, and followed to the interface along any field there.", "check_against_measurements": {"summary": "The valence offsets were compared with published measurements on 103 pairs, whatever face was measured, and the conduction offsets on 40, many of them derived from measured gaps. They were 0.91 and 0.93 eV off (root mean square). Half of the valence offsets were within 0.38 eV, but 19 missed by over 1 eV, and the worst by 3.9 eV. Sorted afterwards, those with a face that is said to be made neutral by a partly filled plane, or with a warning of a field, did no better than predicting no change, and those with a gap of over 6 eV were about 1.2 eV off. The work and the dipole are unchecked. About a fifth of the library was added after this comparison: most of its magnets, ordered alloys and semimetals, every crystal of over 24 atoms, and those with Pr, Nd or a noble gas.", "properties": {"valence offset": {"bar": "missed, with a mean error in a change of 0.92 eV, against a bar of 0.35 and 1.76 for predicting no change", "least_change_taken_as_resolved": "0.95 eV"}, "conduction offset": {"bar": "missed, with a mean error in a change of 0.70 eV, against a bar of 0.35 and 1.42 for predicting no change", "least_change_taken_as_resolved": "0.95 eV"}}}, "warnings": ["Spin–orbit coupling may close or invert HgCdTe₂'s gap, which these edges don't allow for, so they may be out by a few tenths of an eV.", "Under this face, HgCdTe₂'s ordered cell has planes with unlike shares of Hg and Cd, where a random alloy's are alike. So its bare levels and the values belong to this ordering and ending, and needn't be the alloy's.", "HgCdTe₂ is a small ordered cell, which stands for a crystal whose mixed atoms are usually disordered. Its gap and band edges may differ from a random one's by a few tenths of an eV.", "Nothing tests how far the two crystals would react in time, or whether this interface could be grown. Other faces, endings or oxygen contents can give very different values."], "caution": "Some of these results are doubtful; see the notes after them.", "substrate": {"formula": "RbAu", "space_group": "Pm-3m", "lattice_lengths_A": [4.047, 4.047, 4.047], "face": "(110)", "cells_in_the_ending": 1, "outer_planes_before_relaxing": "RbAu, RbAu at 2.9 Å", "on_the_relaxed_bare_face": "each element's outermost atom lies at a depth of 0.0 Å for Rb and 0.6 Å for Au", "hse06_gap_eV": 0.18, "r2scan_rvv10_gap_without_spin_orbit_coupling_eV": 0.38, "spin_orbit_coupling_included": true, "bare_ionisation_energy_eV": 2.81, "bare_electron_affinity_eV": 2.63}, "film": {"formula": "HgCdTe2", "space_group": "P-4m2", "lattice_lengths_A": [4.609, 4.609, 6.555], "face": "(100)", "cells_in_the_ending": 1, "outer_planes_before_relaxing": "CdTe, HgTe at 2.3 Å", "on_the_relaxed_bare_face": "each element's outermost atom lies at a depth of 0.0 Å for Te, 0.8 Å for Cd and 2.4 Å for Hg", "note": "The lattice lengths are the unstrained crystal's, and the bare levels the strained film's.", "hse06_gap_eV": 0.43, "r2scan_rvv10_gap_without_spin_orbit_coupling_eV": 0.29, "spin_orbit_coupling_included": true, "bare_ionisation_energy_eV": 5.12, "bare_electron_affinity_eV": 4.69}, "fit": "3 cells of HgCdTe₂(100) on 4 of RbAu(110), with [011] along [001], in 92.6 Å² and 124 atoms; the film is strained by +1.4% and +0.8% in the plane and −0.9% along its normal", "values": {"valence_offset_eV": -0.35, "conduction_offset_eV": -0.09, "work_of_separation_J_per_m2": 0.54, "shortest_distance_across_A": 2.7, "interface_dipole_eV": 1.97, "alignment": "between types I and II, as the two conduction edges are nearly level"}, "standard_errors": {}, "definitions": {"valence_offset_eV": "The film's valence edge less the substrate's.", "conduction_offset_eV": "The film's conduction edge less the substrate's.", "work_of_separation_J_per_m2": "The energy to part the interface into two relaxed slabs, with the film still strained.", "shortest_distance_across_A": "The shortest distance between an atom of the substrate and one of the film.", "interface_dipole_eV": "How far joining raises the film's levels against the substrate's, from where a common vacuum level puts them."}, "search": ["the learned potential PET-MAD, with D3's dispersion, relaxed 32 placings of 2 pairs of endings, and has a work of separation of 0.61 J/m² for this one", "RbAu ends, before relaxing and in one cell of its face, in RbAu, RbAu at 2.9 Å", "HgCdTe₂ ends, before relaxing and in one cell of its face, in CdTe, HgTe at 2.3 Å", "HgCdTe₂'s indices are on its ordered cell's axes, and its (100) is the (110) face of its parent zincblende"], "other_endings": ["in the same DFT with HgCdTe₂ ending in HgTe, CdTe at 2.3 Å, which ranks 0.14 J/m² behind: valence offset −0.46 eV, conduction offset −0.21 eV, dipole +1.95 eV and work of separation 0.41 J/m², with a bare ionisation energy of 5.22 eV for HgCdTe₂ and Hg–Au nearest across (its joined cell's furthest atom, of Au, moved 1.51 Å; less sure, for charge in r²SCAN's own bands and a rearranged joined cell)"], "bonding": "shortest distance across 2.70 Å (Cd–Au, the film's atom first); contacts within 1.17 times their covalent radii and 0.7 Å of both atoms' shortest: Cd–Au 3.2 per nm² at 2.70–3.02 Å, Te–Au 1.1 per nm² at 2.99 Å, Te–Rb 7.6 per nm² at 3.34–3.98 Å, Cd–Rb 1.1 per nm² at 3.82 Å", "structure": {"cell_A": [[8.093, 0.0, 0.0], [0.0, 11.445, 0.0], [0.0, 0.0, 57.6]], "symbols": "Rb Au Rb Au Rb Au Rb Au Rb Au Rb Au Rb Au Rb Au Rb Au Rb Au Rb Au Rb Au Rb Au Rb Au Rb Au Rb Au Rb Au Rb Au Rb Au Rb Au Rb Au Rb Au Rb Au Rb Au Rb Au Rb Au Rb Au Rb Au Rb Au Rb Au Rb Au Rb Au Hg Te Cd Te Hg Te Cd Te Hg Te Cd Te Hg Te Cd Te Hg Te Cd Te Hg Te Cd Te Hg Te Cd Te Hg Te Cd Te Hg Te Cd Te Hg Te Cd Te Hg Te Cd Te Hg Te Cd Te Hg Te Cd Te Hg Te Cd Te Hg Te Cd Te", "substrate_atoms": 64, "positions_from_the_learned_potential_A": [[8.09, 2.87, 7.11], [2.02, 0.01, 7.29], [8.09, 0.0, 10.05], [2.02, 2.87, 9.97], [0.0, 2.86, 12.85], [2.02, 0.0, 12.85], [0.0, 0.0, 15.71], [2.02, 2.86, 15.71], [0.0, 2.86, 18.57], [2.02, 0.0, 18.57], [0.0, 0.0, 21.43], [2.02, 2.86, 21.43], [8.01, 3.05, 24.1], [1.37, 0.08, 24.68], [8.04, 10.11, 27.73], [1.31, 1.73, 27.02], [8.09, 8.59, 7.11], [2.02, 5.73, 7.29], [8.09, 5.73, 10.05], [2.02, 8.59, 9.97], [0.0, 8.58, 12.85], [2.02, 5.72, 12.85], [0.0, 5.72, 15.71], [2.02, 8.58, 15.71], [0.0, 8.58, 18.57], [2.02, 5.72, 18.57], [0.0, 5.72, 21.43], [2.02, 8.58, 21.43], [8.03, 8.28, 24.34], [2.37, 5.71, 24.37], [0.09, 5.26, 26.82], [2.92, 7.12, 26.7], [4.04, 2.87, 7.11], [6.06, 0.01, 7.29], [4.04, 0.0, 10.05], [6.07, 2.87, 9.97], [4.05, 2.86, 12.85], [6.07, 0.0, 12.85], [4.05, 0.0, 15.71], [6.07, 2.86, 15.71], [4.05, 2.86, 18.57], [6.07, 0.0, 18.57], [4.05, 0.0, 21.43], [6.07, 2.86, 21.43], [3.98, 2.61, 24.43], [6.46, 11.41, 24.56], [3.8, 10.82, 26.92], [6.59, 1.68, 26.79], [4.04, 8.59, 7.11], [6.06, 5.73, 7.29], [4.04, 5.73, 10.05], [6.07, 8.59, 9.97], [4.05, 8.58, 12.85], [6.07, 5.72, 12.85], [4.05, 5.72, 15.71], [6.07, 8.58, 15.71], [4.05, 8.58, 18.57], [6.07, 5.72, 18.57], [4.05, 5.72, 21.43], [6.07, 8.58, 21.43], [4.03, 8.85, 24.07], [5.15, 5.93, 25.16], [4.33, 3.95, 28.35], [5.61, 7.68, 27.25], [6.12, 5.66, 49.72], [3.71, 4.5, 50.49], [2.5, 5.35, 48.08], [7.91, 4.39, 48.01], [6.5, 5.38, 45.74], [3.81, 4.42, 45.73], [2.44, 5.36, 43.45], [7.87, 4.39, 43.45], [6.5, 5.38, 41.17], [3.81, 4.42, 41.16], [2.44, 5.36, 38.88], [7.87, 4.39, 38.88], [6.5, 5.38, 36.6], [3.81, 4.42, 36.6], [2.44, 5.36, 34.31], [7.87, 4.39, 34.32], [6.18, 5.51, 32.38], [3.72, 4.21, 32.05], [1.9, 5.73, 30.63], [7.58, 4.59, 30.01], [0.73, 9.47, 49.72], [6.41, 8.31, 50.49], [5.2, 9.17, 48.08], [2.52, 8.2, 48.01], [1.1, 9.2, 45.74], [6.51, 8.23, 45.73], [5.14, 9.18, 43.45], [2.47, 8.2, 43.45], [1.1, 9.2, 41.17], [6.51, 8.23, 41.16], [5.14, 9.18, 38.88], [2.47, 8.2, 38.88], [1.1, 9.2, 36.6], [6.51, 8.23, 36.6], [5.14, 9.18, 34.31], [2.47, 8.2, 34.32], [1.24, 9.23, 31.96], [6.54, 8.26, 32.04], [5.21, 8.89, 29.66], [2.38, 8.21, 29.48], [3.43, 1.84, 49.72], [1.02, 0.68, 50.49], [7.9, 1.54, 48.08], [5.22, 0.57, 48.01], [3.8, 1.57, 45.74], [1.12, 0.6, 45.73], [7.83, 1.55, 43.45], [5.17, 0.57, 43.45], [3.8, 1.57, 41.17], [1.12, 0.6, 41.16], [7.83, 1.55, 38.88], [5.17, 0.57, 38.88], [3.8, 1.57, 36.6], [1.12, 0.6, 36.6], [7.83, 1.55, 34.31], [5.17, 0.57, 34.32], [3.77, 1.09, 31.95], [1.02, 0.64, 31.81], [7.95, 1.89, 29.4], [5.38, 0.44, 29.73]], "relaxed_positions_A": [[8.09, 2.87, 7.11], [2.02, 0.01, 7.29], [8.09, 0.0, 10.05], [2.02, 2.87, 9.97], [0.0, 2.86, 12.85], [2.02, 0.0, 12.85], [0.0, 0.0, 15.71], [2.02, 2.86, 15.71], [0.0, 2.86, 18.57], [2.02, 0.0, 18.57], [0.0, 0.0, 21.43], [2.02, 2.86, 21.43], [8.02, 3.06, 24.1], [1.4, 0.1, 24.71], [8.07, 10.17, 27.72], [1.32, 1.76, 27.1], [8.09, 8.59, 7.11], [2.02, 5.73, 7.29], [8.09, 5.73, 10.05], [2.02, 8.59, 9.97], [0.0, 8.58, 12.85], [2.02, 5.72, 12.85], [0.0, 5.72, 15.71], [2.02, 8.58, 15.71], [0.0, 8.58, 18.57], [2.02, 5.72, 18.57], [0.0, 5.72, 21.43], [2.02, 8.58, 21.43], [8.01, 8.32, 24.34], [2.33, 5.71, 24.33], [0.03, 5.31, 26.81], [2.86, 7.17, 26.67], [4.04, 2.87, 7.11], [6.06, 0.01, 7.29], [4.04, 0.0, 10.05], [6.07, 2.87, 9.97], [4.05, 2.86, 12.85], [6.07, 0.0, 12.85], [4.05, 0.0, 15.71], [6.07, 2.86, 15.71], [4.05, 2.86, 18.57], [6.07, 0.0, 18.57], [4.05, 0.0, 21.43], [6.07, 2.86, 21.43], [3.98, 2.63, 24.42], [6.41, 11.42, 24.57], [3.84, 10.86, 26.96], [6.54, 1.83, 26.81], [4.04, 8.59, 7.11], [6.06, 5.73, 7.29], [4.04, 5.73, 10.05], [6.07, 8.59, 9.97], [4.05, 8.58, 12.85], [6.07, 5.72, 12.85], [4.05, 5.72, 15.71], [6.07, 8.58, 15.71], [4.05, 8.58, 18.57], [6.07, 5.72, 18.57], [4.05, 5.72, 21.43], [6.07, 8.58, 21.43], [4.0, 8.88, 24.07], [5.1, 5.95, 25.17], [4.27, 3.99, 28.36], [5.6, 7.75, 27.24], [6.11, 5.69, 49.75], [3.7, 4.53, 50.52], [2.49, 5.38, 48.11], [7.9, 4.41, 48.04], [6.48, 5.41, 45.77], [3.8, 4.45, 45.76], [2.42, 5.39, 43.48], [7.85, 4.41, 43.48], [6.48, 5.41, 41.2], [3.8, 4.45, 41.2], [2.42, 5.39, 38.91], [7.85, 4.41, 38.92], [6.48, 5.41, 36.63], [3.8, 4.45, 36.63], [2.42, 5.39, 34.35], [7.85, 4.41, 34.35], [6.14, 5.56, 32.4], [3.7, 4.23, 32.1], [1.89, 5.81, 30.72], [7.57, 4.67, 30.04], [0.71, 9.5, 49.75], [6.4, 8.34, 50.52], [5.18, 9.19, 48.11], [2.5, 8.23, 48.04], [1.09, 9.23, 45.77], [6.5, 8.26, 45.76], [5.12, 9.2, 43.48], [2.46, 8.23, 43.48], [1.09, 9.23, 41.2], [6.5, 8.26, 41.2], [5.12, 9.2, 38.91], [2.46, 8.23, 38.92], [1.09, 9.23, 36.63], [6.5, 8.26, 36.63], [5.12, 9.2, 34.35], [2.46, 8.23, 34.35], [1.34, 9.21, 31.88], [6.57, 8.29, 32.1], [5.29, 8.89, 29.67], [2.44, 8.21, 29.45], [3.41, 1.87, 49.75], [1.0, 0.71, 50.52], [7.88, 1.56, 48.11], [5.2, 0.6, 48.04], [3.79, 1.6, 45.77], [1.1, 0.63, 45.76], [7.82, 1.57, 43.48], [5.15, 0.6, 43.48], [3.79, 1.6, 41.2], [1.1, 0.63, 41.2], [7.82, 1.57, 38.91], [5.15, 0.6, 38.92], [3.79, 1.6, 36.63], [1.1, 0.63, 36.63], [7.82, 1.57, 34.35], [5.15, 0.6, 34.35], [3.77, 1.0, 31.93], [1.02, 0.65, 31.87], [7.99, 1.98, 29.46], [5.45, 0.46, 29.77]], "largest_force_eV_per_A": 0.027}, "notes_on_the_results": {"warnings": ["The joined cell has rearranged, moving an atom of Rb in RbAu by 2.1 Å, and another search could end elsewhere."]}, "run_times": ["structure search with the learned potential PET-MAD and D3 (124 atoms): 214 s on 16 vCPUs (AMD EPYC).", "r²SCAN+rVV10 potentials and edges of a bulk crystal in our DFT code, 2 runs (2 to 4 atoms): 3 to 4 s each on 16 vCPUs (AMD EPYC).", "HSE06 band edges of a bulk crystal in our DFT code, 2 runs (2 to 4 atoms): 4 to 8 s each on 16 vCPUs (AMD EPYC).", "r²SCAN+rVV10 relaxation of a slab in our DFT code, 5 runs (60 to 124 atoms): 49 to 687 s each on 16 vCPUs (Intel Xeon).", "r²SCAN+rVV10 single point of a slab in our DFT code, 5 runs (60 to 124 atoms): 122 to 296 s each on 16 vCPUs (Intel Xeon)."]}